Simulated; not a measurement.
{"formula": "Ra2CuUS5", "space_group": "Cmc2_1", "property": "magnetic ordering temperature, exchange couplings and magnons", "method": {"name": "r²SCAN+rVV10 fit to collinear orders' energies, with a classical Monte Carlo", "program": "The DFT code and UppASD 6.0.2", "known_error": "Our tests had too few crystals with such spins to give its error."}, "notes": ["The couplings are from the energies of collinear orders, with the relaxed crystal held. 10 runs were made, in cells of up to 36 atoms. The k-meshes have 24 to 81 points.", "The Curie–Weiss temperature is much rougher than an ordering temperature, and can have the wrong sign where couplings compete.", "With the same couplings, quantum spins S would have mean-field and Curie–Weiss temperatures (S + 1)/S times as large as these classical ones.", "The remaining notes are on the crystal's structure and ground state.", "Nearly all the compounds of Ra from which the hull is built are copies of like elements' compounds, so a missing competing phase is likelier than usual.", "A partly filled 5f shell has several states in r²SCAN, and a calculation can end in one that is up to 0.1 eV per atom above the lowest, with another gap and another ranking of the magnetic orders.", "The ground state's moments on uranium are the spins alone, without the orbital moments that spin–orbit coupling brings. The real moments on uranium, and their order, may be quite different, or they may vanish.", "r²SCAN puts the filled 5f levels of uranium too high and the empty ones too low, so the real gap may be much wider than r²SCAN's.", "The ground state's band edges weren't searched for again with spin–orbit coupling, so its gap with that may be too wide. The ground state's two gaps alone don't show whether spin–orbit coupling has inverted the bands.", "With spin–orbit coupling a gap in r²SCAN+rVV10 is usually too narrow, unless the bands are inverted, so it needn't be nearer the real one than the gap without.", "r²SCAN+rVV10 can choose the wrong magnetic order, or give one to a crystal that really has none."], "caution": "Some of these results are doubtful; see the notes after them.", "values": {"neel_temperature_K": null}, "structure": {"cell": {"a": 4.147, "b": 17.808, "c": 13.062}, "sites": [["Ra", "4a", 0, 0.1149, 0], ["Ra", "4a", 0, 0.1192, 0.3622], ["Cu", "4a", 0, 0.435, 0.2672], ["U", "4a", 0, 0.1911, 0.6744], ["S", "4a", 0, 0.0487, 0.6792], ["S", "4a", 0, 0.3026, 0.0409], ["S", "4a", 0, 0.3077, 0.3094], ["S", "4a", 0, 0.3354, 0.68], ["S", "4a", 0, 0.4988, 0.4177]], "relaxed_in": "r²SCAN+rVV10", "starting_structure": "a guess, made by putting other elements into another crystal's structure, with its cell estimated from like compounds, by learned potentials and a fit to DFT's volumes"}, "ground_state": {"method": "r²SCAN+rVV10", "program": "dft", "energy_above_hull_meV_per_atom": 22, "magnetic_order": "antiferromagnetic"}, "notes_on_the_results": {"notes": ["Because of the f moments of U, none of the figures below is given as a value.", "They are fitted to E = −Σ J e·e over pairs of unit vectors, so a positive J favours parallel spins. There are 3 couplings, out to 9.1 Å, which take in those of longer bonds. The fit has no separate term for one bond within that reach, at 8.29 Å, so its coupling is either missing or taken in by others. The model lacks a coupling between spins two steps apart along a row of neighbours, at 8.3 Å, which no order in a merely doubled cell can show. The fit misses the energies by 0.07 meV per spin, where those energies span 5.0 meV per spin. So large a misfit could hide weak couplings that matter, so the results are rough. The spins are U 1.0 μB, by the orders' net moments. Spin–orbit coupling is left out, and the functional describes the f moments of U badly, so what follows may be far from the truth.", "The chief couplings in meV, each with the first atom's number of such neighbours and how their spins lie: U–U −2.29 (2 at 4.15 Å, opposed), −0.13 (4 at 7.17 Å, half opposed), −0.05 (4 at 9.14 Å, half opposed).", "All of one atom's couplings add up to: U +4.59 meV. In such a sum each counts as positive where it favours this order. In the model, parallel spins lie 4.9 meV per spin above this order, with the structure held.", "This order isn't quite stable in the model, but cooling it in UppASD finds nothing that is lower by a thousandth of its energy.", "In a classical Monte Carlo (UppASD) it is disordered even at a twenty-fifth of the 18 K of mean field, so no ordering temperature or magnons are given. The Curie–Weiss temperature is −21 K for these classical spins."]}, "run_times": {"this_property": ["r²SCAN+rVV10 single point, 10 runs (spin-polarised): from 1.8 min (18 atoms, 81 k-points) to 11 min (36 atoms, 24 k-points) on 16 vCPUs (Intel Xeon), summing to 55 min.", "UppASD, classical Heisenberg Monte Carlo temperature scan with the model's ground state and spin waves (4 spins and 20 couplings per cell, supercells of some thousands of spins): 6 s on 16 vCPUs (AMD EPYC).", "Together these used 15 vCPU-hours."]}}